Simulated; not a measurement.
{"series": "Diffusion of Th along grain boundaries of Ir (fcc)", "what_changes": "the boundary", "about": "These values are gathered from the members' own records, and the series may have further members that aren't given here. A pair of members is compared in the methods that have both. The methods disagree on it if two put it in opposite orders, each by more than any stated margin, and it's otherwise too close to tell if one is within that margin. Signs are counted likewise. A percentage is null where the mean size is within the margin. Agreement between methods doesn't show that they're right.", "quantities": [{"quantity": "activation energy in the easiest direction, in eV", "methods_and_checks": ["r²SCAN forms and saddles in the DFT code, from a learned potential's search, with the other methods as single points on those structures, scaled to their own lattices. They're at 0 K, with one defect in a small periodic cell. Each activation energy counts from the lowest state in its own cell, so a boundary that binds the mover can have a higher one than the crystal and still carry more. H, B, C, N and O were made to travel only as interstitials. This sort missed its lab check, of activation energies in metals. Differences between guests in one metal were off by 0.41 eV, or 148% of their measured size. Differences between metals' self-diffusion were off by 0.50 eV, or 54% of their measured size. Most guests' measurements are of the triple product, which includes segregation, and were compared with the route's top over the guest in the perfect crystal. The median of three of our higher-energy boundaries stood for a polycrystal. Each was taken in its easiest direction, though a real polycrystal needs the harder ones too."], "members": [{"member": "Σ3 (111)[1-10] symmetric tilt boundary", "r²SCAN": 2.71, "PBEsol": 3.07, "RPBE": 2.57}, {"member": "Σ11 (113)[1-10] symmetric tilt boundary", "r²SCAN": 4.42, "PBEsol": 4.34, "RPBE": 4.02}, {"member": "Σ3 (112)[1-10] symmetric tilt boundary", "note": "For Th in place of Ir, with one Ir vacancy, at the boundary: in this narrow cell it can travel through its periodic image, by a closed row of displaced atoms or by leaving a part of itself behind, which is no lone defect's route. Such forms, and the hops whose proposed paths do so, were set aside. ", "r²SCAN": 2.73, "PBEsol": 2.84, "RPBE": 2.47}, {"member": "Σ9 (221)[1-10] symmetric tilt boundary", "r²SCAN": 3.29, "PBEsol": 3.45, "RPBE": 3.03}, {"member": "Σ5 (001) twist boundary", "r²SCAN": 4.48, "PBEsol": 4.65, "RPBE": 4.09}, {"member": "Σ7 (321)[-111] symmetric tilt boundary", "note": "For Th in place of Ir, with one Ir vacancy, at the boundary: in this narrow cell it can travel through its periodic image, by a closed row of displaced atoms or by leaving a part of itself behind, which is no lone defect's route. Such forms, and the hops whose proposed paths do so, were set aside. ", "r²SCAN": 2.78, "PBEsol": 2.78, "RPBE": 2.51}, {"member": "Σ9 (114)[1-10] symmetric tilt boundary", "r²SCAN": 1.99, "PBEsol": 2.33, "RPBE": 1.9}, {"member": "Σ5 (210)[001] symmetric tilt boundary", "note": "For Th as an interstitial, or on a site beside an interstitial Ir atom, at the boundary: in this narrow cell it can travel through its periodic image, by a closed row of displaced atoms or by leaving a part of itself behind, which is no lone defect's route. Such forms, and the hops whose proposed paths do so, were set aside. ", "r²SCAN": 4.05, "PBEsol": 4.24, "RPBE": 3.69}, {"member": "Σ5 (310)[001] symmetric tilt boundary", "r²SCAN": 3.73, "PBEsol": 4.16, "RPBE": 3.55}], "agreement": {"margin": 0.05, "all methods": {"on_each_member's_sign": {"agree": 9, "disagree": 0}, "on_each_pair's_order": {"agree": 33, "disagree": 1, "too_close_to_tell": 2}}, "PBEsol against r²SCAN": {"on_each_member's_sign": {"agree": 9, "disagree": 0}, "on_each_pair's_order": {"agree": 33, "disagree": 1, "too_close_to_tell": 2}, "mean_difference": 0.187, "mean_absolute_difference_as_percent_of_the_mean_size": 6.1, "mean_absolute_difference_in_changes_between_members_as_percent_of_their_mean_size": 19.3}, "RPBE against r²SCAN": {"on_each_member's_sign": {"agree": 9, "disagree": 0}, "on_each_pair's_order": {"agree": 33, "disagree": 1, "too_close_to_tell": 2}, "mean_difference": -0.261, "mean_absolute_difference_as_percent_of_the_mean_size": 7.8, "mean_absolute_difference_in_changes_between_members_as_percent_of_their_mean_size": 12.6}}}, {"quantity": "segregation energy of the lowest state, in eV (negative where it's bound)", "methods_and_checks": ["r²SCAN forms and saddles in the DFT code, from a learned potential's search, with the other methods as single points on those structures, scaled to their own lattices. They're at 0 K, with one defect in a small periodic cell. Each activation energy counts from the lowest state in its own cell, so a boundary that binds the mover can have a higher one than the crystal and still carry more. H, B, C, N and O were made to travel only as interstitials. This sort missed its lab check, of activation energies in metals. Differences between guests in one metal were off by 0.41 eV, or 148% of their measured size. Differences between metals' self-diffusion were off by 0.50 eV, or 54% of their measured size. Most guests' measurements are of the triple product, which includes segregation, and were compared with the route's top over the guest in the perfect crystal. The median of three of our higher-energy boundaries stood for a polycrystal. Each was taken in its easiest direction, though a real polycrystal needs the harder ones too."], "members": [{"member": "Σ3 (111)[1-10] symmetric tilt boundary", "r²SCAN": -0.21, "PBEsol": -0.21, "RPBE": -0.18}, {"member": "Σ11 (113)[1-10] symmetric tilt boundary", "r²SCAN": -2.93, "PBEsol": -2.6, "RPBE": -2.58}, {"member": "Σ3 (112)[1-10] symmetric tilt boundary", "note": "For Th in place of Ir, with one Ir vacancy, at the boundary: in this narrow cell it can travel through its periodic image, by a closed row of displaced atoms or by leaving a part of itself behind, which is no lone defect's route. Such forms, and the hops whose proposed paths do so, were set aside. ", "r²SCAN": -2.19, "PBEsol": -1.93, "RPBE": -1.94}, {"member": "Σ9 (221)[1-10] symmetric tilt boundary", "r²SCAN": -3.47, "PBEsol": -3.27, "RPBE": -3.1}, {"member": "Σ5 (001) twist boundary", "r²SCAN": -3.64, "PBEsol": -3.45, "RPBE": -3.25}, {"member": "Σ7 (321)[-111] symmetric tilt boundary", "note": "For Th in place of Ir, with one Ir vacancy, at the boundary: in this narrow cell it can travel through its periodic image, by a closed row of displaced atoms or by leaving a part of itself behind, which is no lone defect's route. Such forms, and the hops whose proposed paths do so, were set aside. ", "r²SCAN": -3.03, "PBEsol": -2.8, "RPBE": -2.7}, {"member": "Σ9 (114)[1-10] symmetric tilt boundary", "r²SCAN": -3.53, "PBEsol": -3.56, "RPBE": -3.23}, {"member": "Σ5 (210)[001] symmetric tilt boundary", "note": "For Th as an interstitial, or on a site beside an interstitial Ir atom, at the boundary: in this narrow cell it can travel through its periodic image, by a closed row of displaced atoms or by leaving a part of itself behind, which is no lone defect's route. Such forms, and the hops whose proposed paths do so, were set aside. ", "r²SCAN": -4.72, "PBEsol": -4.52, "RPBE": -4.24}, {"member": "Σ5 (310)[001] symmetric tilt boundary", "r²SCAN": -3.96, "PBEsol": -3.9, "RPBE": -3.61}], "agreement": {"margin": 0.05, "all methods": {"on_each_member's_sign": {"agree": 9, "disagree": 0}, "on_each_pair's_order": {"agree": 35, "disagree": 1}}, "PBEsol against r²SCAN": {"on_each_member's_sign": {"agree": 9, "disagree": 0}, "on_each_pair's_order": {"agree": 35, "disagree": 1}, "mean_difference": 0.16, "mean_absolute_difference_as_percent_of_the_mean_size": 5.4, "mean_absolute_difference_in_changes_between_members_as_percent_of_their_mean_size": 10.2}, "RPBE against r²SCAN": {"on_each_member's_sign": {"agree": 9, "disagree": 0}, "on_each_pair's_order": {"agree": 35, "disagree": 0, "too_close_to_tell": 1}, "mean_difference": 0.317, "mean_absolute_difference_as_percent_of_the_mean_size": 10.3, "mean_absolute_difference_in_changes_between_members_as_percent_of_their_mean_size": 9.4}}}, {"quantity": "activation energy in the easiest direction less the perfect crystal's, in eV", "methods_and_checks": ["r²SCAN forms and saddles in the DFT code, from a learned potential's search, with the other methods as single points on those structures, scaled to their own lattices. They're at 0 K, with one defect in a small periodic cell. Each activation energy counts from the lowest state in its own cell, so a boundary that binds the mover can have a higher one than the crystal and still carry more. H, B, C, N and O were made to travel only as interstitials. This sort missed its lab check, of activation energies in metals. Differences between guests in one metal were off by 0.41 eV, or 148% of their measured size. Differences between metals' self-diffusion were off by 0.50 eV, or 54% of their measured size. Most guests' measurements are of the triple product, which includes segregation, and were compared with the route's top over the guest in the perfect crystal. The median of three of our higher-energy boundaries stood for a polycrystal. Each was taken in its easiest direction, though a real polycrystal needs the harder ones too."], "members": [{"member": "Σ3 (111)[1-10] symmetric tilt boundary", "r²SCAN": -0.29, "PBEsol": -0.31, "RPBE": -0.29}, {"member": "Σ11 (113)[1-10] symmetric tilt boundary", "r²SCAN": 1.42, "PBEsol": 0.96, "RPBE": 1.16}, {"member": "Σ3 (112)[1-10] symmetric tilt boundary", "note": "For Th in place of Ir, with one Ir vacancy, at the boundary: in this narrow cell it can travel through its periodic image, by a closed row of displaced atoms or by leaving a part of itself behind, which is no lone defect's route. Such forms, and the hops whose proposed paths do so, were set aside. ", "r²SCAN": -0.26, "PBEsol": -0.54, "RPBE": -0.39}, {"member": "Σ9 (221)[1-10] symmetric tilt boundary", "r²SCAN": 0.29, "PBEsol": 0.07, "RPBE": 0.17}, {"member": "Σ5 (001) twist boundary", "r²SCAN": 1.48, "PBEsol": 1.27, "RPBE": 1.23}, {"member": "Σ7 (321)[-111] symmetric tilt boundary", "note": "For Th in place of Ir, with one Ir vacancy, at the boundary: in this narrow cell it can travel through its periodic image, by a closed row of displaced atoms or by leaving a part of itself behind, which is no lone defect's route. Such forms, and the hops whose proposed paths do so, were set aside. ", "r²SCAN": -0.22, "PBEsol": -0.6, "RPBE": -0.35}, {"member": "Σ9 (114)[1-10] symmetric tilt boundary", "r²SCAN": -1.01, "PBEsol": -1.05, "RPBE": -0.96}, {"member": "Σ5 (210)[001] symmetric tilt boundary", "note": "For Th as an interstitial, or on a site beside an interstitial Ir atom, at the boundary: in this narrow cell it can travel through its periodic image, by a closed row of displaced atoms or by leaving a part of itself behind, which is no lone defect's route. Such forms, and the hops whose proposed paths do so, were set aside. ", "r²SCAN": 1.05, "PBEsol": 0.86, "RPBE": 0.83}, {"member": "Σ5 (310)[001] symmetric tilt boundary", "r²SCAN": 0.73, "PBEsol": 0.78, "RPBE": 0.69}], "agreement": {"margin": 0.05, "all methods": {"on_each_member's_sign": {"agree": 9, "disagree": 0}, "on_each_pair's_order": {"agree": 33, "disagree": 1, "too_close_to_tell": 2}}, "PBEsol against r²SCAN": {"on_each_member's_sign": {"agree": 9, "disagree": 0}, "on_each_pair's_order": {"agree": 33, "disagree": 1, "too_close_to_tell": 2}, "mean_difference": -0.194, "mean_absolute_difference_as_percent_of_the_mean_size": 27.4, "mean_absolute_difference_in_changes_between_members_as_percent_of_their_mean_size": 19.5}, "RPBE against r²SCAN": {"on_each_member's_sign": {"agree": 9, "disagree": 0}, "on_each_pair's_order": {"agree": 33, "disagree": 1, "too_close_to_tell": 2}, "mean_difference": -0.122, "mean_absolute_difference_as_percent_of_the_mean_size": 17.8, "mean_absolute_difference_in_changes_between_members_as_percent_of_their_mean_size": 12.6}}}, {"quantity": "activation energy of that mover's dilute flux in the easiest direction less the perfect crystal's, in eV (with the segregation energy counted)", "methods_and_checks": ["r²SCAN forms and saddles in the DFT code, from a learned potential's search, with the other methods as single points on those structures, scaled to their own lattices. They're at 0 K, with one defect in a small periodic cell. Each activation energy counts from the lowest state in its own cell, so a boundary that binds the mover can have a higher one than the crystal and still carry more. H, B, C, N and O were made to travel only as interstitials. This sort missed its lab check, of activation energies in metals. Differences between guests in one metal were off by 0.41 eV, or 148% of their measured size. Differences between metals' self-diffusion were off by 0.50 eV, or 54% of their measured size. Most guests' measurements are of the triple product, which includes segregation, and were compared with the route's top over the guest in the perfect crystal. The median of three of our higher-energy boundaries stood for a polycrystal. Each was taken in its easiest direction, though a real polycrystal needs the harder ones too."], "members": [{"member": "Σ3 (111)[1-10] symmetric tilt boundary", "r²SCAN": -0.5, "PBEsol": -0.52, "RPBE": -0.47}, {"member": "Σ11 (113)[1-10] symmetric tilt boundary", "r²SCAN": -1.51, "PBEsol": -1.64, "RPBE": -1.42}, {"member": "Σ3 (112)[1-10] symmetric tilt boundary", "note": "For Th in place of Ir, with one Ir vacancy, at the boundary: in this narrow cell it can travel through its periodic image, by a closed row of displaced atoms or by leaving a part of itself behind, which is no lone defect's route. Such forms, and the hops whose proposed paths do so, were set aside. ", "r²SCAN": -2.46, "PBEsol": -2.47, "RPBE": -2.33}, {"member": "Σ9 (221)[1-10] symmetric tilt boundary", "r²SCAN": -3.18, "PBEsol": -3.2, "RPBE": -2.93}, {"member": "Σ5 (001) twist boundary", "r²SCAN": -2.16, "PBEsol": -2.18, "RPBE": -2.02}, {"member": "Σ7 (321)[-111] symmetric tilt boundary", "note": "For Th in place of Ir, with one Ir vacancy, at the boundary: in this narrow cell it can travel through its periodic image, by a closed row of displaced atoms or by leaving a part of itself behind, which is no lone defect's route. Such forms, and the hops whose proposed paths do so, were set aside. ", "r²SCAN": -3.24, "PBEsol": -3.4, "RPBE": -3.05}, {"member": "Σ9 (114)[1-10] symmetric tilt boundary", "r²SCAN": -4.54, "PBEsol": -4.62, "RPBE": -4.2}, {"member": "Σ5 (210)[001] symmetric tilt boundary", "note": "For Th as an interstitial, or on a site beside an interstitial Ir atom, at the boundary: in this narrow cell it can travel through its periodic image, by a closed row of displaced atoms or by leaving a part of itself behind, which is no lone defect's route. Such forms, and the hops whose proposed paths do so, were set aside. ", "r²SCAN": -3.67, "PBEsol": -3.66, "RPBE": -3.41}, {"member": "Σ5 (310)[001] symmetric tilt boundary", "r²SCAN": -3.23, "PBEsol": -3.12, "RPBE": -2.92}], "agreement": {"margin": 0.05, "all methods": {"on_each_member's_sign": {"agree": 9, "disagree": 0}, "on_each_pair's_order": {"agree": 34, "disagree": 0, "too_close_to_tell": 2}}, "PBEsol against r²SCAN": {"on_each_member's_sign": {"agree": 9, "disagree": 0}, "on_each_pair's_order": {"agree": 34, "disagree": 0, "too_close_to_tell": 2}, "mean_difference": -0.0356, "mean_absolute_difference_as_percent_of_the_mean_size": 2.3, "mean_absolute_difference_in_changes_between_members_as_percent_of_their_mean_size": 6.4}, "RPBE against r²SCAN": {"on_each_member's_sign": {"agree": 9, "disagree": 0}, "on_each_pair's_order": {"agree": 34, "disagree": 0, "too_close_to_tell": 2}, "mean_difference": 0.193, "mean_absolute_difference_as_percent_of_the_mean_size": 7.1, "mean_absolute_difference_in_changes_between_members_as_percent_of_their_mean_size": 8.9}}}]}